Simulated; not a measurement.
{"series": "Triangular islands of Ru on Ru(0001)", "what_changes": "the island's size", "about": "These values are gathered from the members' own records, and the series may have further members that aren't given here. A pair of members is compared in the methods that have both. The methods disagree on it if two put it in opposite orders, each by more than any stated margin, and it's otherwise too close to tell if one is within that margin. Signs are counted likewise. A percentage is null where the mean size is within the margin. Agreement between methods doesn't show that they're right.", "quantities": [{"quantity": "the energy with A steps less that with B steps, in meV for each atomic length of outline", "methods_and_checks": ["Single points in VASP on PBEsol's structures, each stretched to the method's own bulk lattice, at 0 K and with no reconstruction. They haven't been checked against measurements."], "members": [{"member": "6 atoms", "r²SCAN+rVV10": 84.3, "PBEsol": 76.2, "RPBE": 73.8}, {"member": "10 atoms", "r²SCAN+rVV10": 104.0, "PBEsol": 92.9, "RPBE": 90.6}, {"member": "15 atoms", "r²SCAN+rVV10": 112.8, "PBEsol": 100.6, "RPBE": 96.6}], "agreement": {"margin": 3.0, "all methods": {"on_each_member's_sign": {"agree": 3, "disagree": 0}, "on_each_pair's_order": {"agree": 3, "disagree": 0}}, "PBEsol against r²SCAN+rVV10": {"on_each_member's_sign": {"agree": 3, "disagree": 0}, "on_each_pair's_order": {"agree": 3, "disagree": 0}, "mean_difference": -10.5, "mean_absolute_difference_as_percent_of_the_mean_size": 10.4, "mean_absolute_difference_in_changes_between_members_as_percent_of_their_mean_size": 14.4}, "RPBE against r²SCAN+rVV10": {"on_each_member's_sign": {"agree": 3, "disagree": 0}, "on_each_pair's_order": {"agree": 3, "disagree": 0}, "mean_difference": -13.4, "mean_absolute_difference_as_percent_of_the_mean_size": 13.3, "mean_absolute_difference_in_changes_between_members_as_percent_of_their_mean_size": 20.0}}}]}